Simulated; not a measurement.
{"material": "Cmc2₁ Si₂N₂O(110) on Pmc2₁ InGaN₂(010) [wurtzite (10-10)]", "family": "junctions of semiconductors and insulators", "design": {"substrate": "InGaN2", "film": "Si2N2O", "fit": 1}, "method": "One abrupt interface between two stoichiometric slabs in vacuum, at 0 K, with the film strained to the substrate. Indices are on the axes of each space group's standard setting. Each crystal was relaxed beforehand in r²SCAN+rVV10 in VASP. The learned potential PET-MAD ranked its faces and endings, and with D3 chose the arrangement, and but for magnetic metals and some other magnets set the film's thinning and inner displacements and each slab's far face, which DFT holds as they are. r²SCAN+rVV10 in our DFT code (PAW, 480 eV, dipole correction) relaxed up to 6 Å on each side of the interface, and the same atoms of each slab alone, for up to three pairs of endings. The values are those of the pair with the highest work of separation less the cost of its two cuts, which is the potential's less what the bare slabs gain in DFT. Band edges are those of the unstrained bulk crystals in HSE06, plus any spin–orbit shift from r²SCAN in VASP, lined up by the atoms' potentials in each slab's middle, and followed to the interface along any field there.", "check_against_measurements": {"summary": "The valence offsets were compared with published measurements on 103 pairs, whatever face was measured, and the conduction offsets on 40, many of them derived from measured gaps. They were 0.91 and 0.93 eV off (root mean square). Half of the valence offsets were within 0.38 eV, but 19 missed by over 1 eV, and the worst by 3.9 eV. Sorted afterwards, those with a face that is said to be made neutral by a partly filled plane, or with a warning of a field, did no better than predicting no change, and those with a gap of over 6 eV were about 1.2 eV off. The work and the dipole are unchecked. About a fifth of the library was added after this comparison: most of its magnets, ordered alloys and semimetals, every crystal of over 24 atoms, and those with Pr, Nd or a noble gas.", "properties": {"valence offset": {"bar": "missed, with a mean error in a change of 0.92 eV, against a bar of 0.35 and 1.76 for predicting no change", "least_change_taken_as_resolved": "0.95 eV"}, "conduction offset": {"bar": "missed, with a mean error in a change of 0.70 eV, against a bar of 0.35 and 1.42 for predicting no change", "least_change_taken_as_resolved": "0.95 eV"}}}, "warnings": ["Under this face, InGaN₂'s ordered cell has planes with unlike shares of In and Ga, where a random alloy's are alike. So its bare levels and the values belong to this ordering and ending, and needn't be the alloy's.", "InGaN₂ is a small ordered cell, which stands for a crystal whose mixed atoms are usually disordered. Its gap and band edges may differ from a random one's by a few tenths of an eV.", "Nothing tests how far the two crystals would react in time, or whether this interface could be grown. Other faces, endings or oxygen contents can give very different values."], "substrate": {"formula": "InGaN2", "space_group": "Pmc2_1", "lattice_lengths_A": [3.341, 5.848, 5.45], "face": "(010)", "cells_in_the_ending": 1, "outer_planes_before_relaxing": "InN, GaN at 1.0 Å, GaN at 2.8 Å", "on_the_relaxed_bare_face": "each element's outermost atom lies at a depth of 0.0 Å for N, 0.2 Å for In and 0.8 Å for Ga", "hse06_gap_eV": 1.59, "r2scan_rvv10_gap_without_spin_orbit_coupling_eV": 0.82, "spin_orbit_coupling_included": true, "bare_ionisation_energy_eV": 5.82, "bare_electron_affinity_eV": 4.23}, "film": {"formula": "Si2N2O", "space_group": "Cmc2_1", "lattice_lengths_A": [8.874, 5.489, 4.849], "face": "(110)", "cells_in_the_ending": 1, "outer_planes_before_relaxing": "SiN, O at 0.6 Å, N at 1.2 Å, Si₂ at 1.6 Å", "on_the_relaxed_bare_face": "each element's outermost atom lies at a depth of 0.0 Å for N, 0.4 Å for Si and 0.6 Å for O", "note": "The lattice lengths are the unstrained crystal's, and the bare levels the strained film's.", "hse06_gap_eV": 6.65, "r2scan_rvv10_gap_without_spin_orbit_coupling_eV": 5.54, "spin_orbit_coupling_included": false, "bare_ionisation_energy_eV": 8.02, "bare_electron_affinity_eV": 1.37}, "fit": "2 cells of Si₂N₂O(110) on 3 of InGaN₂(010), with [1-10] along [001], in 54.6 Å² and 176 atoms; the film is strained by +4.5% and +3.4% in the plane and −2.6% along its normal", "values": {"valence_offset_eV": -1.55, "conduction_offset_eV": 3.51, "work_of_separation_J_per_m2": 1.87, "shortest_distance_across_A": 1.75, "interface_dipole_eV": 0.65, "alignment": "straddling (type I), with the lower conduction edge in InGaN₂ and the higher valence edge in InGaN₂"}, "standard_errors": {}, "definitions": {"valence_offset_eV": "The film's valence edge less the substrate's.", "conduction_offset_eV": "The film's conduction edge less the substrate's.", "work_of_separation_J_per_m2": "The energy to part the interface into two relaxed slabs, with the film still strained.", "shortest_distance_across_A": "The shortest distance between an atom of the substrate and one of the film.", "interface_dipole_eV": "How far joining raises the film's levels against the substrate's, from where a common vacuum level puts them."}, "search": ["the learned potential PET-MAD, with D3's dispersion, relaxed 32 placings of 2 pairs of endings, and has a work of separation of 1.86 J/m² for this one", "InGaN₂ ends, before relaxing and in one cell of its face, in InN, GaN at 1.0 Å, GaN at 2.8 Å", "Si₂N₂O ends, before relaxing and in one cell of its face, in SiN, O at 0.6 Å, N at 1.2 Å, Si₂ at 1.6 Å", "InGaN₂'s indices are on its ordered cell's axes, and its (010) is the (10-10) face of its parent wurtzite"], "other_endings": ["in the same DFT with InGaN₂ ending in GaN, InN at 1.0 Å, which ranks 0.18 J/m² behind: valence offset −1.44 eV, conduction offset +3.62 eV, dipole +0.02 eV and work of separation 1.73 J/m², with a bare ionisation energy of 6.57 eV for InGaN₂ and Si–N nearest across (its joined cell's furthest atom, of N, moved 1.50 Å; less sure, for a rearranged joined cell)"], "bonding": "shortest distance across 1.75 Å (Si–N, the film's atom first); contacts within 1.17 times their covalent radii and 0.7 Å of both atoms' shortest: Si–N 3.7 per nm² at 1.75–1.80 Å, N–Ga 1.8 per nm² at 2.22 Å, N–In 1.8 per nm² at 2.27 Å", "structure": {"cell_A": [[0.0, 5.45, 0.0], [-10.023, 0.0, 0.0], [0.0, 0.0, 53.76]], "symbols": "In N Ga N N Ga N In In N Ga N N Ga N In In N Ga N N Ga N In In N Ga N N Ga N In In N Ga N N Ga N In In N Ga N N Ga N In In N Ga N N Ga N In In N Ga N N Ga N In In N Ga N N Ga N In In N Ga N N Ga N In In N Ga N N Ga N In In N Ga N N Ga N In N Si O N Si Si N O Si N N Si O N Si Si N O Si N N Si O N Si Si N O Si N N Si O N Si Si N O Si N N Si O N Si Si N O Si N N Si O N Si Si N O Si N N Si O N Si Si N O Si N N Si O N Si Si N O Si N", "substrate_atoms": 96, "positions_from_the_learned_potential_A": [[-6.68, 5.25, 7.34], [-6.68, 3.22, 7.11], [-5.01, 2.71, 7.95], [-5.01, 0.78, 8.15], [-5.01, 3.5, 9.81], [-5.01, 5.43, 9.98], [-6.68, 0.57, 10.83], [-6.68, 2.74, 10.87], [-6.68, 5.45, 12.91], [-6.68, 3.28, 12.98], [-5.01, 2.72, 13.89], [-5.01, 0.77, 13.98], [-5.01, 3.5, 15.66], [-5.01, 5.44, 15.76], [-6.68, 0.55, 16.67], [-6.68, 2.72, 16.74], [-6.68, 5.45, 18.76], [-6.68, 3.28, 18.83], [-5.01, 2.72, 19.73], [-5.01, 0.77, 19.83], [-5.01, 3.5, 21.51], [-5.01, 5.44, 21.61], [-6.68, 0.55, 22.52], [-6.68, 2.72, 22.58], [-6.67, 0.02, 24.55], [-6.69, 3.32, 24.66], [-5.03, 2.75, 25.54], [-4.97, 0.82, 25.54], [-5.04, 3.63, 27.32], [-5.14, 0.13, 27.32], [-6.7, 0.96, 27.94], [-6.75, 2.99, 28.43], [-3.34, 5.25, 7.34], [-3.34, 3.22, 7.11], [-1.67, 2.71, 7.95], [-1.67, 0.78, 8.15], [-1.67, 3.5, 9.81], [-1.67, 5.43, 9.98], [-3.34, 0.57, 10.83], [-3.34, 2.74, 10.87], [-3.34, 5.45, 12.91], [-3.34, 3.28, 12.98], [-1.67, 2.72, 13.89], [-1.67, 0.77, 13.98], [-1.67, 3.5, 15.66], [-1.67, 5.44, 15.76], [-3.34, 0.55, 16.67], [-3.34, 2.72, 16.74], [-3.34, 5.45, 18.76], [-3.34, 3.28, 18.83], [-1.67, 2.72, 19.73], [-1.67, 0.77, 19.83], [-1.67, 3.5, 21.51], [-1.67, 5.44, 21.61], [-3.34, 0.55, 22.52], [-3.34, 2.72, 22.58], [-3.25, 5.45, 24.64], [-3.3, 3.27, 24.71], [-1.66, 2.66, 25.62], [-1.63, 0.72, 25.93], [-1.64, 3.41, 27.48], [-1.63, 5.33, 27.85], [-3.57, 0.55, 28.32], [-3.44, 2.7, 28.3], [-0.0, 5.25, 7.34], [-10.02, 3.22, 7.11], [-8.35, 2.71, 7.95], [-8.35, 0.78, 8.15], [-8.35, 3.5, 9.81], [-8.35, 5.43, 9.98], [-10.02, 0.57, 10.83], [-10.02, 2.74, 10.87], [0.0, 5.45, 12.91], [0.0, 3.28, 12.98], [-8.35, 2.72, 13.89], [-8.35, 0.77, 13.98], [-8.35, 3.5, 15.66], [-8.35, 5.44, 15.76], [0.0, 0.55, 16.67], [0.0, 2.72, 16.74], [0.0, 5.45, 18.76], [0.0, 3.28, 18.83], [-8.35, 2.72, 19.73], [-8.35, 0.77, 19.83], [-8.35, 3.5, 21.51], [-8.35, 5.44, 21.61], [0.0, 0.55, 22.52], [0.0, 2.72, 22.58], [-0.09, 5.43, 24.61], [-0.05, 3.27, 24.67], [-8.36, 2.74, 25.51], [-8.4, 0.81, 25.5], [-8.42, 3.6, 27.25], [-8.25, 0.1, 27.25], [-9.71, 0.46, 28.53], [-9.93, 2.62, 28.38], [-9.52, 4.0, 46.65], [-0.98, 3.6, 46.19], [-1.49, 2.08, 46.09], [-1.98, 4.82, 45.58], [-3.7, 4.56, 45.3], [-1.17, 0.83, 45.04], [-9.48, 0.62, 44.72], [-8.8, 3.35, 44.15], [-3.66, 1.79, 43.68], [-1.97, 1.33, 43.59], [-9.49, 1.68, 42.16], [-1.15, 1.26, 42.06], [-1.33, 5.17, 41.52], [-1.96, 2.44, 41.05], [-3.66, 2.18, 40.71], [-1.16, 3.9, 40.5], [-9.48, 3.63, 40.16], [-8.84, 0.9, 39.68], [-3.66, 4.81, 39.14], [-1.98, 4.37, 39.04], [-9.49, 4.72, 37.62], [-1.16, 4.28, 37.52], [-1.33, 2.74, 36.98], [-1.96, 0.01, 36.5], [-3.66, 5.19, 36.16], [-1.16, 1.47, 35.95], [-9.48, 1.2, 35.62], [-8.84, 3.92, 35.14], [-3.67, 2.39, 34.6], [-1.99, 1.94, 34.5], [-9.52, 2.38, 33.08], [-1.17, 1.91, 32.98], [-1.23, 0.38, 32.42], [-2.01, 3.12, 32.02], [-3.7, 2.96, 31.66], [-1.2, 4.54, 31.38], [-9.58, 4.16, 30.91], [-8.71, 1.51, 30.69], [-3.55, 0.15, 30.02], [-2.0, 4.98, 29.99], [-4.51, 4.0, 46.65], [-5.99, 3.6, 46.19], [-6.51, 2.08, 46.09], [-6.99, 4.82, 45.58], [-8.71, 4.56, 45.3], [-6.18, 0.83, 45.04], [-4.47, 0.62, 44.72], [-3.79, 3.35, 44.15], [-8.68, 1.79, 43.68], [-6.99, 1.33, 43.59], [-4.48, 1.68, 42.16], [-6.17, 1.26, 42.06], [-6.34, 5.17, 41.52], [-6.97, 2.44, 41.05], [-8.67, 2.18, 40.71], [-6.17, 3.9, 40.5], [-4.46, 3.63, 40.16], [-3.83, 0.9, 39.68], [-8.68, 4.81, 39.14], [-6.99, 4.37, 39.04], [-4.48, 4.72, 37.62], [-6.17, 4.28, 37.52], [-6.34, 2.74, 36.98], [-6.97, 0.01, 36.5], [-8.67, 5.19, 36.16], [-6.17, 1.47, 35.95], [-4.46, 1.2, 35.62], [-3.83, 3.92, 35.14], [-8.68, 2.38, 34.6], [-7.0, 1.92, 34.49], [-4.51, 2.39, 33.07], [-6.19, 1.93, 32.96], [-6.35, 0.46, 32.24], [-6.98, 3.16, 32.03], [-8.66, 2.85, 31.65], [-6.26, 4.58, 31.28], [-4.52, 4.37, 30.91], [-3.87, 1.72, 30.57], [-8.77, 5.44, 29.98], [-7.23, 4.66, 29.9]], "relaxed_positions_A": [[-6.68, 5.25, 7.34], [-6.68, 3.22, 7.11], [-5.01, 2.71, 7.95], [-5.01, 0.78, 8.15], [-5.01, 3.5, 9.81], [-5.01, 5.43, 9.98], [-6.68, 0.57, 10.83], [-6.68, 2.74, 10.87], [-6.68, 5.45, 12.91], [-6.68, 3.28, 12.98], [-5.01, 2.72, 13.89], [-5.01, 0.77, 13.98], [-5.01, 3.5, 15.66], [-5.01, 5.44, 15.76], [-6.68, 0.55, 16.67], [-6.68, 2.72, 16.74], [-6.68, 5.45, 18.76], [-6.68, 3.28, 18.83], [-5.01, 2.72, 19.73], [-5.01, 0.77, 19.83], [-5.01, 3.5, 21.51], [-5.01, 5.44, 21.61], [-6.68, 0.55, 22.52], [-6.68, 2.72, 22.58], [-6.67, 0.03, 24.57], [-6.68, 3.32, 24.66], [-5.03, 2.75, 25.55], [-4.96, 0.82, 25.53], [-5.04, 3.64, 27.32], [-5.14, 0.14, 27.32], [-6.69, 1.0, 27.91], [-6.75, 3.0, 28.45], [-3.34, 5.25, 7.34], [-3.34, 3.22, 7.11], [-1.67, 2.71, 7.95], [-1.67, 0.78, 8.15], [-1.67, 3.5, 9.81], [-1.67, 5.43, 9.98], [-3.34, 0.57, 10.83], [-3.34, 2.74, 10.87], [-3.34, 5.45, 12.91], [-3.34, 3.28, 12.98], [-1.67, 2.72, 13.89], [-1.67, 0.77, 13.98], [-1.67, 3.5, 15.66], [-1.67, 5.44, 15.76], [-3.34, 0.55, 16.67], [-3.34, 2.72, 16.74], [-3.34, 5.45, 18.76], [-3.34, 3.28, 18.83], [-1.67, 2.72, 19.73], [-1.67, 0.77, 19.83], [-1.67, 3.5, 21.51], [-1.67, 5.44, 21.61], [-3.34, 0.55, 22.52], [-3.34, 2.72, 22.58], [-3.25, 5.45, 24.65], [-3.3, 3.27, 24.71], [-1.65, 2.66, 25.63], [-1.63, 0.73, 25.94], [-1.64, 3.41, 27.48], [-1.63, 5.33, 27.86], [-3.55, 0.56, 28.31], [-3.44, 2.7, 28.3], [-0.0, 5.25, 7.34], [-10.02, 3.22, 7.11], [-8.35, 2.71, 7.95], [-8.35, 0.78, 8.15], [-8.35, 3.5, 9.81], [-8.35, 5.43, 9.98], [-10.02, 0.57, 10.83], [-10.02, 2.74, 10.87], [0.0, 5.45, 12.91], [0.0, 3.28, 12.98], [-8.35, 2.72, 13.89], [-8.35, 0.77, 13.98], [-8.35, 3.5, 15.66], [-8.35, 5.44, 15.76], [0.0, 0.55, 16.67], [0.0, 2.72, 16.74], [0.0, 5.45, 18.76], [0.0, 3.28, 18.83], [-8.35, 2.72, 19.73], [-8.35, 0.77, 19.83], [-8.35, 3.5, 21.51], [-8.35, 5.44, 21.61], [0.0, 0.55, 22.52], [0.0, 2.72, 22.58], [-0.08, 5.43, 24.62], [-0.04, 3.27, 24.67], [-8.35, 2.74, 25.52], [-8.4, 0.82, 25.51], [-8.42, 3.61, 27.25], [-8.23, 0.12, 27.27], [-9.72, 0.46, 28.53], [-9.92, 2.61, 28.36], [-9.53, 4.0, 46.66], [-1.0, 3.6, 46.21], [-1.51, 2.08, 46.11], [-2.0, 4.82, 45.6], [-3.72, 4.56, 45.31], [-1.19, 0.83, 45.05], [-9.5, 0.61, 44.74], [-8.82, 3.35, 44.16], [-3.68, 1.78, 43.7], [-1.99, 1.33, 43.6], [-9.51, 1.68, 42.17], [-1.17, 1.26, 42.08], [-1.34, 5.17, 41.54], [-1.98, 2.44, 41.06], [-3.68, 2.17, 40.72], [-1.17, 3.9, 40.51], [-9.49, 3.63, 40.18], [-8.86, 0.9, 39.7], [-3.68, 4.81, 39.15], [-2.0, 4.37, 39.06], [-9.51, 4.71, 37.63], [-1.18, 4.28, 37.54], [-1.34, 2.73, 36.99], [-1.98, 0.0, 36.51], [-3.68, 5.19, 36.18], [-1.17, 1.46, 35.97], [-9.49, 1.2, 35.63], [-8.86, 3.92, 35.15], [-3.68, 2.38, 34.61], [-2.01, 1.94, 34.52], [-9.53, 2.37, 33.09], [-1.18, 1.9, 33.0], [-1.26, 0.36, 32.45], [-2.02, 3.1, 32.03], [-3.72, 2.95, 31.66], [-1.22, 4.53, 31.4], [-9.6, 4.16, 30.93], [-8.73, 1.51, 30.68], [-3.56, 0.15, 30.02], [-2.02, 4.97, 30.01], [-4.52, 4.0, 46.66], [-6.01, 3.6, 46.21], [-6.52, 2.08, 46.11], [-7.01, 4.82, 45.6], [-8.73, 4.56, 45.31], [-6.2, 0.83, 45.05], [-4.49, 0.61, 44.74], [-3.81, 3.35, 44.16], [-8.69, 1.78, 43.7], [-7.0, 1.33, 43.6], [-4.5, 1.68, 42.17], [-6.18, 1.26, 42.08], [-6.36, 5.17, 41.54], [-6.99, 2.44, 41.06], [-8.69, 2.17, 40.72], [-6.19, 3.9, 40.51], [-4.48, 3.63, 40.18], [-3.85, 0.9, 39.7], [-8.69, 4.81, 39.15], [-7.01, 4.37, 39.06], [-4.5, 4.71, 37.63], [-6.19, 4.28, 37.54], [-6.36, 2.73, 36.99], [-6.99, 0.0, 36.51], [-8.69, 5.19, 36.18], [-6.19, 1.46, 35.97], [-4.48, 1.2, 35.63], [-3.85, 3.92, 35.15], [-8.69, 2.38, 34.61], [-7.01, 1.91, 34.51], [-4.52, 2.37, 33.09], [-6.2, 1.91, 32.97], [-6.37, 0.45, 32.27], [-6.99, 3.14, 32.05], [-8.67, 2.84, 31.66], [-6.28, 4.57, 31.29], [-4.54, 4.36, 30.92], [-3.89, 1.72, 30.56], [-8.78, 5.44, 29.99], [-7.25, 4.65, 29.91]], "largest_force_eV_per_A": 0.036}, "run_times": ["structure search with the learned potential PET-MAD and D3 (176 atoms): 460 s on 16 vCPUs (AMD EPYC).", "r²SCAN+rVV10 potentials and edges of a bulk crystal in our DFT code, 2 runs (8 to 10 atoms): 4 to 12 s each on 16 vCPUs (AMD EPYC).", "HSE06 band edges of a bulk crystal in our DFT code, 2 runs (8 to 10 atoms): 7 to 22 s each on 16 vCPUs (AMD EPYC).", "r²SCAN+rVV10 relaxation of a slab in our DFT code, 5 runs (80 to 176 atoms): 45 to 414 s each on 16 vCPUs (AMD EPYC, Intel Xeon).", "r²SCAN+rVV10 single point of a slab in our DFT code, 5 runs (80 to 176 atoms): 44 to 109 s each on 16 vCPUs (AMD EPYC, Intel Xeon)."]}